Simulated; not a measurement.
{"series": "Adsorption of the methylchlorosilanes on hydroxylated bixbyite Y₂O₃(111), with 3.1 bridging OH per nm²", "what_changes": "the number of Cl", "about": "These values are gathered from the members' own records, and the series may have further members that aren't given here. A pair of members is compared in the methods that have both. The methods disagree on it if two put it in opposite orders, each by more than any stated margin, and it's otherwise too close to tell if one is within that margin. Signs are counted likewise. A percentage is null where the mean size is within the margin. Agreement between methods doesn't show that they're right.", "quantities": [{"quantity": "adsorption energy, in eV", "methods_and_checks": ["Plane-wave PAW DFT, with one adsorbate in a periodic slab's cell. A learned potential proposed the poses, r²SCAN+rVV10 relaxed the best, and the other functionals took its lowest structure, which they relaxed again on metals and left as it was elsewhere, so another form may be lower in them. Each value is for the lowest structure found in which the adsorbate stays whole, counted from the clean slab and the free adsorbate, and is negative for binding. A member that reacted in every start, or in effect in its lowest structure, is missing. Reactions weren't searched for and no barrier was calculated, so a member with no remark on a lower product may be only metastable too. Members can also differ in their cell, as each one's coverage shows, and unlike surfaces in their slab's thickness and in how fully they're ended."], "members": [{"member": "SiMe4", "note": "0.5 per nm²; H partly bonded to the surface's Y at 2.67 Å; its class is unchecked against measurements", "r²SCAN+rVV10": -0.58, "rev-vdW-DF2": -0.47, "RPBE-D3": -0.63, "HSE06-D3": -0.75, "ωB97M-V": -0.61}, {"member": "SiMe3Cl", "note": "0.5 per nm²; Cl bonded to the surface's Y at 3.12 Å; the search also met a lower product of a reaction, at -3.09 eV in r²SCAN+rVV10; its class is unchecked against measurements", "r²SCAN+rVV10": -0.75, "rev-vdW-DF2": -0.62, "RPBE-D3": -0.69, "HSE06-D3": -0.9, "ωB97M-V": -0.79}, {"member": "SiCl4", "note": "0.5 per nm²; Si bonded to the surface's O at 1.63 Å, hydrogen-bonded; the search also met a lower product of a reaction, at -4.20 eV in r²SCAN+rVV10; its class is unchecked against measurements", "r²SCAN+rVV10": -2.07, "rev-vdW-DF2": -1.8, "RPBE-D3": -1.63, "HSE06-D3": -2.38, "ωB97M-V": -2.11}], "agreement": {"margin": 0.05, "all methods": {"on_each_member's_sign": {"agree": 3, "disagree": 0}, "on_each_pair's_order": {"agree": 3, "disagree": 0}}, "rev-vdW-DF2 against r²SCAN+rVV10": {"on_each_member's_sign": {"agree": 3, "disagree": 0}, "on_each_pair's_order": {"agree": 3, "disagree": 0}, "mean_difference": 0.17, "mean_absolute_difference_as_percent_of_the_mean_size": 15.0, "mean_absolute_difference_in_changes_between_members_as_percent_of_their_mean_size": 10.7}, "RPBE-D3 against r²SCAN+rVV10": {"on_each_member's_sign": {"agree": 3, "disagree": 0}, "on_each_pair's_order": {"agree": 3, "disagree": 0}, "mean_difference": 0.15, "mean_absolute_difference_as_percent_of_the_mean_size": 16.2, "mean_absolute_difference_in_changes_between_members_as_percent_of_their_mean_size": 32.9}, "HSE06-D3 against r²SCAN+rVV10": {"on_each_member's_sign": {"agree": 3, "disagree": 0}, "on_each_pair's_order": {"agree": 3, "disagree": 0}, "mean_difference": -0.21, "mean_absolute_difference_as_percent_of_the_mean_size": 18.5, "mean_absolute_difference_in_changes_between_members_as_percent_of_their_mean_size": 10.7}, "ωB97M-V against r²SCAN+rVV10": {"on_each_member's_sign": {"agree": 3, "disagree": 0}, "on_each_pair's_order": {"agree": 3, "disagree": 0}, "mean_difference": -0.0367, "mean_absolute_difference_as_percent_of_the_mean_size": 3.2, "mean_absolute_difference_in_changes_between_members_as_percent_of_their_mean_size": 0.7}}}]}